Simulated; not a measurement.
{"series": "Pairs of a vacancy of Sb with a defect on a site of Sb in zinc-blende GaSb, at the charge 0", "what_changes": "the partner", "about": "These values are gathered from the members' own records, and the series may have further members that aren't given here. A pair of members is compared in the methods that have both. The methods disagree on it if two put it in opposite orders, each by more than any stated margin, and it's otherwise too close to tell if one is within that margin. Signs are counted likewise. A percentage is null where the mean size is within the margin. Agreement between methods doesn't show that they're right.", "quantities": [{"quantity": "the relaxation volume, in Å³", "methods_and_checks": ["Plane-wave PAW DFT, from supercells' stresses, with each method on its own lattice. Against measurements, and as a share of their mean size, HSE06 missed the volumes of 12 dopants in Si, Ge, GaAs and diamond by 20% on average, the pressure shifts of 16 levels in Si, Ge, GaAs and InP by 19%, and the traceless dipoles of 6 defects in Si and diamond by 26%, with every clear sign right. Most of those levels' shifts are largely the band's own. No other host was checked, and so no oxide or nitride."], "members": [{"member": "Ga on a site of Sb", "HSE06": -21.3, "DD-r²SCAN": -23.5, "r²SCAN": -24.3}, {"member": "Si on a site of Sb", "HSE06": -27.6, "DD-r²SCAN": -28.6, "r²SCAN": -29.3}], "agreement": {"margin": 0.7, "all methods": {"on_each_member's_sign": {"agree": 2, "disagree": 0}, "on_each_pair's_order": {"agree": 1, "disagree": 0}}, "DD-r²SCAN against HSE06": {"on_each_member's_sign": {"agree": 2, "disagree": 0}, "on_each_pair's_order": {"agree": 1, "disagree": 0}, "mean_difference": -1.6, "mean_absolute_difference_as_percent_of_the_mean_size": 6.5, "mean_absolute_difference_in_changes_between_members_as_percent_of_their_mean_size": 19.0}, "r²SCAN against HSE06": {"on_each_member's_sign": {"agree": 2, "disagree": 0}, "on_each_pair's_order": {"agree": 1, "disagree": 0}, "mean_difference": -2.35, "mean_absolute_difference_as_percent_of_the_mean_size": 9.6, "mean_absolute_difference_in_changes_between_members_as_percent_of_their_mean_size": 20.6}}}]}